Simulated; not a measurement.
{"formula": "La3RuPt2Sn3", "space_group": "P-62m", "property": "Bader charges", "method": {"name": "r²SCAN, with Bader's analysis of the density", "program": "our DFT code", "known_error": "In our tests on over 100 crystals, our DFT code's and VASP's mean charges of an element differed by 0.01 e in the median, and by about 0.3 e at most, in perchlorates, where our DFT code's match a calculation with all the electrons."}, "notes": ["A Bader charge is not an oxidation state: in a salt it's usually smaller, and in an alloy it also counts how the atoms share the space.", "Our own script averages the atoms' charges, and gives any maximum of the density on a bond between two like atoms of a non-metal or metalloid to those atoms.", "Electrons between the atoms, as in an electride, count as an atom's unless the density has a maximum there.", "The values leave out spin–orbit coupling."], "structure": {"cell": {"a": 7.612, "c": 4.235}, "sites": [["La", "3f", 0.4137, 0, 0], ["Ru", "1a", 0, 0, 0], ["Pt", "2d", "1/3", "2/3", 0.5], ["Sn", "3g", 0.7587, 0, 0.5]], "relaxed_in": "r²SCAN", "starting_structure": "a guess, made by putting other elements into another crystal's structure, and relaxing or resizing it with learned potentials"}, "values": {"mean_charges_e": {"La": 1.5, "Ru": -0.98, "Pt": -1.55, "Sn": -0.13}, "mean_basin_volumes_Å3": {"La": 21.4, "Ru": 21.7, "Pt": 27.6, "Sn": 23.8}}, "ground_state": {"method": "r²SCAN", "program": "our DFT code", "energy_above_hull_meV_per_atom": 0, "magnetic_order": "none"}, "run_times": {"this_property": ["Our DFT code, r²SCAN single point with Bader charges (9 atoms, 588 k-points): 44 s on 4 vCPUs (AMD EPYC)."]}}